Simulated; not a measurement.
{"formula": "K2SrNb6F18", "space_group": "R-3", "property": "orbital make-up of the electronic states", "method": {"name": "r²SCAN, with Löwdin's projections of the states", "program": "our DFT code", "known_error": "In our tests on 61 crystals, our DFT code and VASP agreed within 0.05 eV on a centre and 1 point on a share nine times in ten, but another choice of orbitals often changes a share by 10 to 60% of itself, and typically moves a centre by 0.1 eV, or by 0.3 for an early metal's d and 0.7 for a metal's p."}, "notes": ["Our DFT code projects the states on free atoms' orbitals, made orthogonal by Löwdin's method, and our own script averages over energy, so counts and shares are approximate.", "A shell's centre is the mean energy of the middle 80% of its filled states, over all its element's atoms, and its marks are the means around their 10% and 90% points. Its count includes its share of the bonds, so a formally empty shell has one too.", "What a shell has below the lowest energy that is counted, as in the 2s bands of N, O and F, is left out, so its count can be short.", "Energies are from the valence-band top, and states are counted down to −12 eV, or −17 for K 3p. A shell may have gaps between its marks, so its centre is a mean and needn't be a level. Weight in a distant band can pull a mark far out, and the centre too.", "The shares of the highest filled and the lowest empty state are means over any states that are degenerate with them. Those within 0.3 eV can differ, since a flatter band nearby can outweigh that state.", "The rest of the states lies in shells that aren't named, such as most elements' outer s, or in no orbital, as between the atoms. Most metals' empty p shells aren't projected on, so their neighbours' counts and shares take in part of that weight.", "The empty d shell of Sr is projected on for the shares, and not for the counts.", "The d shell of Sr is wide enough to take in part of the neighbours' states, so its weight in the filled states can be too high.", "The remaining notes are on the crystal's structure and ground state.", "The gap of a halide in r²SCAN is typically 25 to 35% too narrow, by our tests."], "structure": {"cell": {"a": 7.886, "c": 22.657}, "sites": [["K", "6c", 0, 0, 0.2781], ["Sr", "3a", 0, 0, 0], ["Nb", "18f", 0.0397, 0.2186, 0.5494], ["F", "18f", 0.0414, 0.2313, 0.392], ["F", "18f", 0.0459, 0.2711, 0.9383], ["F", "18f", 0.062, 0.2397, 0.1684]], "relaxed_in": "r²SCAN", "starting_structure": "a guess, made by putting other elements into another crystal's structure, and relaxing or resizing it with learned potentials"}, "values": {"filled_shells": {"K 3p": {"electrons_per_atom": 6.0, "centre_eV": -14.09, "lower_mark_eV": -14.1, "upper_mark_eV": -14.1}, "Nb 4d": {"electrons_per_atom": 3.2, "centre_eV": -3.31, "lower_mark_eV": -7.9, "upper_mark_eV": -0.7}, "F 2p": {"electrons_per_atom": 5.6, "centre_eV": -6.49, "lower_mark_eV": -7.9, "upper_mark_eV": -5.1}}, "shares_within_0.3_eV_of_the_valence_band_top_percent": {"Nb 4d": 68, "F 2p": 26, "the rest": 6}, "shares_within_0.3_eV_of_the_conduction_band_bottom_percent": {"Nb 4d": 88, "F 2p": 10, "the rest": 2}, "shares_of_the_highest_filled_state_percent": {"Nb 4d": 69, "F 2p": 26, "the rest": 5}, "shares_of_the_lowest_empty_state_percent": {"Nb 4d": 86, "F 2p": 10, "the rest": 3}}, "ground_state": {"method": "r²SCAN", "program": "our DFT code", "energy_above_hull_meV_per_atom": 0, "magnetic_order": "none"}, "notes_on_the_results": {"notes": ["The highest energy at which K 3p holds most of the states is −14.05 eV, and the next band begins 5.80 eV above that."]}, "run_times": {"this_property": ["Our DFT code, r²SCAN single point with density of states, 2 runs (27 atoms, 4×4×4 k-mesh, 9×9×9 k-mesh for the density of states): 29 s to 1.7 min each on 16 vCPUs.", "Of these, the runs added for the analysis of the shells (methods run: r²SCAN) used 27 vCPU-minutes.", "Of these, the runs added for the analysis of the band edges (methods run: r²SCAN) used 7.7 vCPU-minutes.", "A calculation may also rest on runs that weren't added for it."]}}